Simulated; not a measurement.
{"material": "P6/mmm TaB₂(10-11) on I-42d CuGaTe₂(110)", "family": "metals on semiconductors and insulators", "design": {"substrate": "CuGaTe2", "film": "TaB2", "fit": 1}, "method": "One abrupt interface between two stoichiometric slabs in vacuum, at 0 K, with the film strained to the substrate. Indices are on the axes of each space group's standard setting. Each crystal was relaxed beforehand in r²SCAN+rVV10 in VASP. The learned potential PET-MAD ranked its faces and endings, and with D3 chose the arrangement, and but for magnetic metals and some other magnets set the film's thinning and inner displacements and each slab's far face, which DFT holds as they are. r²SCAN+rVV10 in our DFT code (PAW, 480 eV, dipole correction) relaxed up to 6 Å on each side of the interface, and the same atoms of each slab alone, for up to three pairs of endings. The values are those of the pair with the highest work of separation less the cost of its two cuts, which is the potential's less what the bare slabs gain in DFT. Band edges are those of the unstrained bulk crystals in HSE06, plus any spin–orbit shift from r²SCAN in VASP, lined up by the atoms' potentials in each slab's middle, and followed to the interface along any field there.", "check_against_measurements": {"summary": "The barriers were compared with published measurements on 249 pairs, whatever face was measured and with a pair's two barriers related by its measured gap, and were 0.45 eV off for electrons and 0.53 for holes (root mean square), with the largest misses on wide gaps. Their differences between two substrates under one metal beat predicting none, though for electrons only narrowly without the gaps of over 5 eV, but those between two metals on one substrate didn't: they were 0.44 eV off against 0.38, though 70% of those measured at 0.2 eV or more had the right sign. The works were compared with those of 62 pairs, mostly from liquid drops on ceramics or glass and then raised by 28% (the median by which the solid metals' calculated surface energies exceed their liquids' measured surface tensions), and were 0.76 J/m² too high on average, most of all on nitrides, SiC and diamond, and their differences were worse than predicting none (1.04 against 0.54 J/m²). The dipole is unchecked. Where two metals' barriers were calculated to differ by 0.65 eV or more, the measured difference was typically a third of that, so a ranking of metals is the calculation's, and may not hold in real contacts. The 25 electron barriers that were calculated at 0.6 eV or less, with 1.5 eV or more for holes, were 0.5 eV too low on average. About a fifth of the library was added after this comparison: most of its magnets, ordered alloys and semimetals, every crystal of over 24 atoms, and those with Pr, Nd or a noble gas. Eleven electron barriers with those metals, seven of them Cr's, were then 0.77 eV off, or 0.43 without Cr on BN, which was 2.2 eV too low. Three more were stopped unfinished.", "properties": {"electron barrier": {"bar": "missed, with an error in a change of substrate of 0.63 eV, against a bar of 0.40 and 1.31 for predicting no change", "least_change_taken_as_resolved": "0.65 eV"}, "hole barrier": {"bar": "missed, with an error in a change of substrate of 0.80 eV, against a bar of 0.40 and 1.71 for predicting no change", "least_change_taken_as_resolved": "0.8 eV"}}, "failed": {"a barrier's change between two metals on one substrate": "an error of 0.44 eV, against a bar of 0.40 and 0.38 for predicting no change", "work of separation": "an error in a change of 1.04 J/m², against a bar of 0.45 and 0.54 for predicting no change"}}, "known_limit": "Against measurements of liquid metals on crystals with a gap, this method's works of separation did worse than predicting no change. They are those of ideal, clean faces, and can be many times the measured ones, above all on diamond, SiC and nitrides. Our DFT code often warns that a k-mesh, which is shifted off Γ, lacks the crystal's symmetry. For 107 bulk crystals with that warning, the HSE06 gaps were within 0.1 eV of VASP's. Its effect on the slabs is untested.", "warnings": ["Nothing tests how far the two crystals would react in time, or whether this interface could be grown. Other faces, endings or oxygen contents can give very different values."], "caution": "Some of these results are doubtful; see the notes after them.", "substrate": {"formula": "CuGaTe2", "space_group": "I-42d", "lattice_lengths_A": [6.003, 6.003, 11.971], "face": "(110)", "cells_in_the_ending": 1, "outer_planes_before_relaxing": "CuGaTe₂, CuGaTe₂ at 2.2 Å", "on_the_relaxed_bare_face": "each element's outermost atom lies at a depth of 0.0 Å for Te, 0.9 Å for Ga and 0.9 Å for Cu", "hse06_gap_eV": 1.2, "r2scan_rvv10_gap_without_spin_orbit_coupling_eV": 0.78, "spin_orbit_coupling_included": true, "bare_ionisation_energy_eV": 4.98, "bare_electron_affinity_eV": 3.78}, "film": {"formula": "TaB2", "space_group": "P6/mmm", "lattice_lengths_A": [3.082, 3.082, 3.31], "face": "(10-11)", "cells_in_the_ending": 1, "outer_planes_before_relaxing": "B, Ta at 0.3 Å, B at 0.7 Å, B at 2.1 Å", "on_the_relaxed_bare_face": "each element's outermost atom lies at a depth of 0.0 Å for B and 0.4 Å for Ta", "note": "The lattice lengths are the unstrained crystal's, and the bare levels the strained film's.", "bare_work_function_eV": 4.48}, "fit": "8 cells of TaB₂(10-11) on 2 of CuGaTe₂(110), with [10-1-2] along [1-10], in 101.6 Å² and 232 atoms; the film is strained by −0.2% and −2.9% in the plane and +0.9% along its normal", "values": {"electron_barrier_eV": 0.65, "hole_barrier_eV": 0.55, "work_of_separation_J_per_m2": 1.09, "shortest_distance_across_A": 2.11, "interface_dipole_eV": 0.05}, "standard_errors": {}, "definitions": {"electron_barrier_eV": "The substrate's conduction edge less the Fermi level.", "hole_barrier_eV": "The Fermi level less the substrate's valence edge.", "work_of_separation_J_per_m2": "The energy to part the interface into two relaxed slabs, with the film still strained.", "shortest_distance_across_A": "The shortest distance between an atom of the substrate and one of the film.", "interface_dipole_eV": "How far joining raises the film's levels against the substrate's, from where a common vacuum level puts them."}, "search": ["the learned potential PET-MAD, with D3's dispersion, relaxed 32 placings, and has a work of separation of 1.41 J/m² for this one", "CuGaTe₂ ends, before relaxing and in one cell of its face, in CuGaTe₂, CuGaTe₂ at 2.2 Å", "TaB₂ ends, before relaxing and in one cell of its face, in B, Ta at 0.3 Å, B at 0.7 Å, B at 2.1 Å"], "other_endings": [], "bonding": "shortest distance across 2.11 Å (B–Cu, the film's atom first); contacts within 1.17 times their covalent radii and 0.7 Å of both atoms' shortest: B–Cu 3.9 per nm² at 2.11–2.38 Å, B–Ga 2.0 per nm² at 2.13–2.21 Å, B–Te 2.0 per nm² at 2.31–2.55 Å, Ta–Cu 2.0 per nm² at 2.79–2.80 Å, Ta–Ga 1.0 per nm² at 2.81 Å, Ta–Te 6.9 per nm² at 2.84–3.29 Å", "structure": {"cell_A": [[4.911, 6.925, 0.0], [-9.765, 6.925, 0.0], [0.0, 0.0, 48.0]], "symbols": "Te Cu Ga Te Te Cu Ga Te Te Cu Ga Te Te Cu Ga Te Te Cu Ga Te Te Cu Ga Te Te Cu Ga Te Te Cu Ga Te Te Cu Ga Te Te Cu Ga Te Te Cu Ga Te Te Cu Ga Te Te Cu Ga Te Te Cu Ga Te Te Cu Ga Te Te Cu Ga Te Te Cu Ga Te Te Cu Ga Te Te Cu Ga Te Te Cu Ga Te Te Cu Ga Te Te Cu Ga Te B Ta B B Ta B B Ta B B Ta B B Ta B B Ta B B Ta B B Ta B B Ta B B Ta B B Ta B B Ta B B Ta B B Ta B B Ta B B Ta B B Ta B B Ta B B Ta B B Ta B B Ta B B Ta B B Ta B B Ta B B Ta B B Ta B B Ta B B Ta B B Ta B B Ta B B Ta B B Ta B B Ta B B Ta B B Ta B B Ta B B Ta B B Ta B B Ta B B Ta B B Ta B B Ta B B Ta B B Ta B B Ta B B Ta B B Ta B B Ta B", "substrate_atoms": 88, "positions_from_the_learned_potential_A": [[-0.09, 2.7, 6.93], [2.1, 3.82, 7.62], [4.43, 7.13, 7.59], [2.34, 6.11, 6.64], [-6.1, 9.44, 9.09], [1.43, 6.84, 8.94], [-3.67, 10.45, 9.12], [-1.1, 6.15, 9.18], [2.49, 6.08, 11.17], [-0.0, 0.01, 11.23], [-7.31, 10.37, 11.24], [-0.03, 2.58, 11.29], [-1.23, 6.02, 13.31], [-1.21, 3.46, 13.36], [-6.1, 6.92, 13.36], [-6.06, 9.56, 13.41], [0.04, 2.64, 15.43], [2.46, 3.46, 15.48], [0.0, 0.0, 15.48], [2.43, 6.02, 15.53], [-6.12, 9.48, 17.56], [-6.1, 6.92, 17.61], [-1.21, 3.46, 17.61], [-1.18, 6.1, 17.66], [2.49, 6.1, 19.68], [0.0, 0.0, 19.73], [2.46, 3.46, 19.73], [-0.02, 2.56, 19.78], [-1.23, 6.02, 21.8], [-1.21, 3.46, 21.85], [-6.1, 6.92, 21.85], [-6.06, 9.56, 21.9], [0.06, 2.63, 23.87], [2.42, 3.54, 23.88], [-9.74, 6.91, 24.04], [2.4, 6.06, 24.04], [-6.03, 9.66, 25.89], [1.08, 6.93, 26.05], [-1.29, 3.42, 25.97], [-1.33, 6.05, 26.35], [2.57, 6.13, 28.02], [-9.46, 6.72, 28.65], [-7.12, 10.41, 28.18], [0.28, 2.34, 27.76], [-2.51, 9.63, 6.93], [-5.24, 3.82, 7.62], [-2.91, 7.13, 7.59], [-5.0, 6.11, 6.64], [1.24, 9.44, 9.09], [-5.91, 6.84, 8.94], [-1.24, 3.53, 9.12], [-8.44, 6.15, 9.18], [-4.85, 6.08, 11.17], [-2.43, 6.94, 11.23], [0.03, 10.37, 11.24], [-2.46, 9.5, 11.29], [-3.66, 12.94, 13.31], [-3.64, 10.39, 13.36], [1.24, 6.92, 13.36], [-3.63, 2.64, 13.41], [-2.39, 9.56, 15.43], [0.03, 10.39, 15.48], [-2.43, 6.92, 15.48], [-4.9, 6.02, 15.53], [1.22, 9.48, 17.56], [1.24, 6.92, 17.61], [-3.64, 10.39, 17.61], [-8.52, 6.1, 17.66], [-4.85, 6.1, 19.68], [-2.43, 6.92, 19.73], [0.03, 10.39, 19.73], [-2.45, 9.48, 19.78], [-3.66, 12.94, 21.8], [-3.64, 10.39, 21.85], [1.24, 6.92, 21.85], [-3.63, 2.64, 21.9], [-2.33, 9.52, 23.87], [-4.85, 3.46, 23.98], [-2.41, 6.89, 24.03], [-4.89, 6.01, 24.03], [1.19, 9.46, 26.05], [-6.25, 7.14, 25.83], [-3.51, 10.34, 26.06], [-8.47, 6.05, 26.24], [-5.2, 7.17, 28.3], [-2.82, 5.76, 28.46], [-3.85, 3.53, 28.6], [-1.91, 9.73, 28.19], [-7.98, 6.07, 41.36], [-8.18, 8.38, 40.93], [-4.67, 13.34, 40.99], [-5.3, 12.45, 39.29], [-7.94, 6.14, 38.94], [-4.42, 11.11, 38.6], [-8.75, 7.58, 37.21], [-5.23, 12.55, 36.86], [-7.85, 6.26, 36.51], [-3.59, 12.28, 35.12], [-8.64, 7.73, 34.77], [-5.12, 12.7, 34.42], [-7.01, 7.45, 33.02], [-3.49, 12.42, 32.67], [-8.56, 7.86, 32.33], [-9.19, 6.95, 30.84], [-6.91, 7.55, 30.66], [-3.42, 12.52, 30.23], [-0.66, 0.88, 41.36], [-0.86, 3.19, 40.93], [2.66, 8.14, 40.99], [2.02, 7.25, 39.29], [-0.62, 0.94, 38.94], [2.91, 5.91, 38.6], [-1.43, 2.39, 37.21], [2.09, 7.35, 36.86], [-0.53, 1.07, 36.51], [3.74, 7.09, 35.12], [-1.32, 2.54, 34.77], [2.2, 7.5, 34.42], [0.31, 2.25, 33.03], [3.84, 7.22, 32.69], [-1.24, 2.64, 32.33], [-1.89, 1.75, 30.76], [0.37, 2.39, 30.64], [3.91, 7.33, 30.34], [-6.75, 10.4, 41.36], [2.82, 5.78, 40.93], [1.42, 3.82, 40.99], [0.79, 2.93, 39.29], [-6.71, 10.46, 38.94], [-8.09, 8.51, 38.6], [2.25, 4.98, 37.21], [0.86, 3.02, 36.86], [-6.62, 10.59, 36.51], [-7.26, 9.68, 35.12], [2.36, 5.13, 34.77], [0.97, 3.17, 34.42], [-5.78, 11.77, 33.01], [-7.17, 9.8, 32.67], [2.43, 5.24, 32.34], [1.78, 4.32, 30.85], [-5.69, 11.91, 30.65], [-7.06, 9.93, 30.21], [-3.1, 2.61, 41.36], [-3.3, 4.92, 40.93], [0.21, 9.88, 40.99], [-0.42, 8.99, 39.29], [-3.06, 2.67, 38.94], [0.47, 7.64, 38.6], [-3.87, 4.12, 37.21], [-0.35, 9.08, 36.86], [-2.97, 2.8, 36.51], [1.3, 8.82, 35.12], [-3.76, 4.27, 34.77], [-0.24, 9.23, 34.42], [-2.12, 3.98, 33.03], [1.39, 8.94, 32.67], [-3.68, 4.38, 32.37], [-4.35, 3.45, 30.95], [-2.05, 4.12, 30.68], [1.45, 9.05, 30.23], [0.57, 5.21, 41.36], [0.38, 7.52, 40.93], [-1.02, 5.55, 40.99], [-1.65, 4.66, 39.29], [0.62, 5.27, 38.94], [-0.77, 3.32, 38.6], [-0.19, 6.71, 37.21], [-1.58, 4.75, 36.86], [0.71, 5.4, 36.51], [0.06, 4.49, 35.12], [-0.09, 6.87, 34.77], [-1.48, 4.91, 34.43], [1.55, 6.58, 33.03], [0.16, 4.62, 32.71], [-0.0, 6.97, 32.34], [-0.63, 6.08, 30.74], [1.64, 6.68, 30.66], [0.22, 4.71, 30.33], [-5.54, 4.34, 41.36], [-5.74, 6.65, 40.93], [-2.23, 11.61, 40.99], [-2.86, 10.72, 39.29], [-5.5, 4.4, 38.94], [-1.98, 9.37, 38.6], [-6.31, 5.85, 37.21], [-2.79, 10.81, 36.86], [-5.41, 4.53, 36.51], [-1.14, 10.55, 35.12], [-6.2, 6.0, 34.77], [-2.69, 10.97, 34.42], [-4.57, 5.72, 33.03], [-1.05, 10.68, 32.7], [-6.13, 6.11, 32.33], [-6.77, 5.21, 30.8], [-4.47, 5.8, 30.66], [-0.94, 10.82, 30.28], [-1.87, 6.94, 41.36], [-2.06, 9.25, 40.93], [-3.46, 7.28, 40.99], [-4.09, 6.39, 39.29], [-1.82, 7.0, 38.94], [-3.21, 5.05, 38.6], [-2.64, 8.44, 37.21], [-4.02, 6.49, 36.86], [-1.73, 7.13, 36.51], [-2.38, 6.22, 35.12], [-2.53, 8.6, 34.77], [-3.92, 6.64, 34.42], [-0.89, 8.31, 33.03], [-2.28, 6.35, 32.68], [-2.45, 8.71, 32.34], [-3.08, 7.81, 30.86], [-0.81, 8.43, 30.67], [-2.19, 6.5, 30.28], [-4.31, 8.67, 41.36], [-4.51, 10.98, 40.93], [-5.9, 9.01, 40.99], [-6.53, 8.12, 39.29], [-4.26, 8.73, 38.94], [-5.65, 6.78, 38.6], [-5.08, 10.18, 37.21], [-6.46, 8.22, 36.86], [-4.17, 8.86, 36.51], [-4.82, 7.95, 35.12], [-4.97, 10.33, 34.77], [-6.36, 8.37, 34.42], [-3.34, 10.05, 33.03], [-4.73, 8.08, 32.68], [-4.89, 10.44, 32.33], [-5.51, 9.55, 30.82], [-3.23, 10.18, 30.68], [-4.58, 8.27, 30.21]], "relaxed_positions_A": [[-0.09, 2.7, 6.93], [2.1, 3.82, 7.62], [4.43, 7.13, 7.59], [2.34, 6.11, 6.64], [-6.1, 9.44, 9.09], [1.43, 6.84, 8.94], [-3.67, 10.45, 9.12], [-1.1, 6.15, 9.18], [2.49, 6.08, 11.17], [0.0, 0.01, 11.23], [-7.31, 10.37, 11.24], [-0.03, 2.58, 11.29], [-1.23, 6.02, 13.31], [-1.21, 3.46, 13.36], [-6.1, 6.92, 13.36], [-6.06, 9.56, 13.41], [0.04, 2.64, 15.43], [2.46, 3.46, 15.48], [0.0, 0.0, 15.48], [2.43, 6.02, 15.53], [-6.12, 9.48, 17.56], [-6.1, 6.92, 17.61], [-1.21, 3.46, 17.61], [-1.18, 6.1, 17.66], [2.49, 6.1, 19.68], [0.0, 0.0, 19.73], [2.46, 3.46, 19.73], [-0.02, 2.56, 19.78], [-1.23, 6.02, 21.8], [-1.21, 3.46, 21.85], [-6.1, 6.92, 21.85], [-6.06, 9.56, 21.9], [0.08, 2.61, 23.86], [2.44, 3.51, 23.91], [-9.73, 6.89, 24.05], [2.41, 6.03, 24.01], [-6.02, 9.64, 25.93], [1.08, 6.87, 26.01], [-1.24, 3.41, 25.98], [-1.33, 6.04, 26.35], [2.52, 6.11, 28.03], [-9.56, 6.46, 28.6], [-7.22, 10.39, 28.17], [0.23, 2.24, 27.81], [-2.51, 9.63, 6.93], [-5.24, 3.82, 7.62], [-2.91, 7.13, 7.59], [-5.0, 6.11, 6.64], [1.24, 9.44, 9.09], [-5.91, 6.84, 8.94], [-1.24, 3.53, 9.12], [-8.44, 6.15, 9.18], [-4.85, 6.08, 11.17], [-2.43, 6.94, 11.23], [0.03, 10.37, 11.24], [-2.46, 9.5, 11.29], [-3.66, 12.94, 13.31], [-3.64, 10.39, 13.36], [1.24, 6.92, 13.36], [-3.63, 2.64, 13.41], [-2.39, 9.56, 15.43], [0.03, 10.39, 15.48], [-2.43, 6.92, 15.48], [-4.9, 6.02, 15.53], [1.22, 9.48, 17.56], [1.24, 6.92, 17.61], [-3.64, 10.39, 17.61], [-8.52, 6.1, 17.66], [-4.85, 6.1, 19.68], [-2.43, 6.92, 19.73], [0.03, 10.39, 19.73], [-2.45, 9.48, 19.78], [-3.66, 12.94, 21.8], [-3.64, 10.39, 21.85], [1.24, 6.92, 21.85], [-3.63, 2.64, 21.9], [-2.33, 9.5, 23.85], [-4.88, 3.47, 23.95], [-2.4, 6.88, 24.03], [-4.89, 6.0, 24.03], [1.23, 9.4, 25.98], [-6.23, 7.13, 25.84], [-3.47, 10.27, 26.07], [-8.45, 5.99, 26.21], [-5.23, 7.15, 28.34], [-2.89, 5.72, 28.5], [-3.6, 3.41, 28.48], [-1.89, 9.83, 28.23], [-7.99, 6.14, 41.44], [-8.19, 8.45, 41.02], [-4.67, 13.4, 41.07], [-5.3, 12.51, 39.37], [-7.94, 6.2, 39.03], [-4.42, 11.17, 38.68], [-8.76, 7.64, 37.29], [-5.23, 12.61, 36.95], [-7.85, 6.33, 36.6], [-3.59, 12.34, 35.2], [-8.66, 7.78, 34.86], [-5.13, 12.75, 34.49], [-7.03, 7.49, 33.09], [-3.53, 12.45, 32.73], [-8.58, 7.89, 32.4], [-9.22, 6.98, 30.79], [-6.94, 7.57, 30.74], [-3.45, 12.54, 30.28], [-0.66, 0.94, 41.44], [-0.86, 3.25, 41.02], [2.65, 8.21, 41.07], [2.02, 7.32, 39.37], [-0.62, 1.01, 39.03], [2.9, 5.98, 38.68], [-1.43, 2.45, 37.29], [2.09, 7.42, 36.95], [-0.53, 1.14, 36.6], [3.73, 7.15, 35.2], [-1.33, 2.6, 34.86], [2.2, 7.56, 34.5], [0.28, 2.28, 33.11], [3.82, 7.27, 32.79], [-1.26, 2.68, 32.4], [-1.92, 1.77, 30.82], [0.33, 2.4, 30.73], [3.87, 7.34, 30.42], [-6.75, 10.47, 41.44], [2.81, 5.85, 41.02], [1.42, 3.88, 41.07], [0.79, 2.99, 39.37], [-6.71, 10.53, 39.03], [-8.1, 8.57, 38.68], [2.24, 5.05, 37.29], [0.85, 3.09, 36.95], [-6.62, 10.66, 36.6], [-7.27, 9.75, 35.2], [2.35, 5.19, 34.85], [0.96, 3.23, 34.49], [-5.8, 11.81, 33.09], [-7.19, 9.85, 32.74], [2.41, 5.28, 32.4], [1.75, 4.35, 30.89], [-5.74, 11.94, 30.74], [-7.09, 9.96, 30.26], [-3.11, 2.67, 41.44], [-3.3, 4.98, 41.02], [0.21, 9.94, 41.07], [-0.42, 9.05, 39.37], [-3.06, 2.74, 39.03], [0.46, 7.71, 38.68], [-3.87, 4.18, 37.29], [-0.35, 9.15, 36.95], [-2.97, 2.87, 36.6], [1.29, 8.88, 35.2], [-3.76, 4.32, 34.86], [-0.25, 9.29, 34.49], [-2.14, 4.03, 33.08], [1.37, 8.99, 32.75], [-3.7, 4.41, 32.42], [-4.37, 3.49, 30.96], [-2.08, 4.15, 30.72], [1.42, 9.09, 30.29], [0.57, 5.27, 41.44], [0.37, 7.58, 41.02], [-1.02, 5.61, 41.07], [-1.66, 4.72, 39.37], [0.61, 5.33, 39.03], [-0.77, 3.38, 38.68], [-0.2, 6.78, 37.29], [-1.59, 4.82, 36.95], [0.7, 5.46, 36.6], [0.06, 4.55, 35.2], [-0.1, 6.92, 34.86], [-1.49, 4.96, 34.5], [1.52, 6.61, 33.1], [0.14, 4.66, 32.78], [-0.02, 7.02, 32.43], [-0.67, 6.1, 30.34], [1.58, 6.69, 30.72], [0.19, 4.71, 30.37], [-5.55, 4.41, 41.44], [-5.74, 6.71, 41.02], [-2.23, 11.67, 41.07], [-2.86, 10.78, 39.37], [-5.5, 4.47, 39.03], [-1.98, 9.44, 38.68], [-6.32, 5.91, 37.29], [-2.79, 10.88, 36.95], [-5.41, 4.6, 36.6], [-1.15, 10.61, 35.2], [-6.22, 6.05, 34.84], [-2.7, 11.03, 34.49], [-4.6, 5.75, 33.1], [-1.08, 10.72, 32.8], [-6.16, 6.15, 32.4], [-6.8, 5.24, 30.84], [-4.52, 5.84, 30.75], [-0.98, 10.84, 30.39], [-1.87, 7.0, 41.44], [-2.07, 9.31, 41.02], [-3.47, 7.34, 41.07], [-4.1, 6.45, 39.37], [-1.83, 7.06, 39.03], [-3.21, 5.11, 38.68], [-2.64, 8.51, 37.29], [-4.03, 6.55, 36.95], [-1.74, 7.19, 36.6], [-2.38, 6.28, 35.2], [-2.53, 8.66, 34.85], [-3.92, 6.7, 34.48], [-0.92, 8.35, 33.1], [-2.3, 6.39, 32.76], [-2.47, 8.75, 32.4], [-3.11, 7.85, 30.92], [-0.84, 8.42, 30.74], [-2.26, 6.51, 30.35], [-4.31, 8.73, 41.44], [-4.51, 11.04, 41.02], [-5.91, 9.07, 41.07], [-6.54, 8.18, 39.37], [-4.27, 8.8, 39.03], [-5.66, 6.84, 38.68], [-5.08, 10.24, 37.29], [-6.47, 8.28, 36.95], [-4.18, 8.93, 36.6], [-4.82, 8.02, 35.2], [-4.98, 10.38, 34.86], [-6.37, 8.43, 34.49], [-3.36, 10.09, 33.1], [-4.75, 8.13, 32.78], [-4.91, 10.48, 32.38], [-5.53, 9.57, 30.85], [-3.25, 10.19, 30.72], [-4.63, 8.27, 30.27]], "largest_force_eV_per_A": 0.046}, "notes_on_the_results": {"warnings": ["The joined cell has rearranged, moving an atom of Cu in CuGaTe₂ by 1.3 Å, and another search could end elsewhere."]}, "run_times": ["structure search with the learned potential PET-MAD and D3 (232 atoms): 559 s on 16 vCPUs (AMD EPYC).", "r²SCAN+rVV10 potentials and edges of a bulk crystal in our DFT code (8 atoms): 8 s on 16 vCPUs (AMD EPYC).", "HSE06 band edges of a bulk crystal in our DFT code (8 atoms): 24 s on 16 vCPUs (Intel Xeon).", "r²SCAN+rVV10 relaxation of a slab in our DFT code, 3 runs (88 to 232 atoms): 150 to 1,018 s each on 16 vCPUs (AMD EPYC).", "r²SCAN+rVV10 single point of a slab in our DFT code (232 atoms): 465 s on 60 vCPUs (Intel Xeon).", "r²SCAN+rVV10 single point of a slab in our DFT code, 2 runs (88 to 144 atoms): 177 to 305 s each on 16 vCPUs (AMD EPYC, Intel Xeon)."]}